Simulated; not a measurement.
{"material": "P4/nmm ThOTe(001) on P-4m2 Ga₂AsP(100) [zincblende (110)]", "family": "junctions of semiconductors and insulators", "design": {"substrate": "Ga2AsP", "film": "ThOTe", "fit": 1}, "method": "One abrupt interface between two stoichiometric slabs in vacuum, at 0 K, with the film strained to the substrate. Indices are on the axes of each space group's standard setting. Each crystal was relaxed beforehand in r²SCAN+rVV10 in VASP. The learned potential PET-MAD ranked its faces and endings, and with D3 chose the arrangement, and but for magnetic metals and some other magnets set the film's thinning and inner displacements and each slab's far face, which DFT holds as they are. r²SCAN+rVV10 in our DFT code (PAW, 480 eV, dipole correction) relaxed up to 6 Å on each side of the interface, and the same atoms of each slab alone, for up to three pairs of endings. The values are those of the pair with the highest work of separation less the cost of its two cuts, which is the potential's less what the bare slabs gain in DFT. Band edges are those of the unstrained bulk crystals in HSE06, plus any spin–orbit shift from r²SCAN in VASP, lined up by the atoms' potentials in each slab's middle, and followed to the interface along any field there.", "check_against_measurements": {"summary": "The valence offsets were compared with published measurements on 103 pairs, whatever face was measured, and the conduction offsets on 40, many of them derived from measured gaps. They were 0.91 and 0.93 eV off (root mean square). Half of the valence offsets were within 0.38 eV, but 19 missed by over 1 eV, and the worst by 3.9 eV. Sorted afterwards, those with a face that is said to be made neutral by a partly filled plane, or with a warning of a field, did no better than predicting no change, and those with a gap of over 6 eV were about 1.2 eV off. The work and the dipole are unchecked. About a fifth of the library was added after this comparison: most of its magnets, ordered alloys and semimetals, every crystal of over 24 atoms, and those with Pr, Nd or a noble gas.", "properties": {"valence offset": {"bar": "missed, with a mean error in a change of 0.92 eV, against a bar of 0.35 and 1.76 for predicting no change", "least_change_taken_as_resolved": "0.95 eV"}, "conduction offset": {"bar": "missed, with a mean error in a change of 0.70 eV, against a bar of 0.35 and 1.42 for predicting no change", "least_change_taken_as_resolved": "0.95 eV"}}}, "warnings": ["Under this face, Ga₂AsP's ordered cell has planes with unlike shares of As and P, where a random alloy's are alike. So its bare levels and the values belong to this ordering and ending, and needn't be the alloy's.", "Ga₂AsP is a small ordered cell, which stands for a crystal whose mixed atoms are usually disordered. Its gap and band edges may differ from a random one's by a few tenths of an eV.", "Nothing tests how far the two crystals would react in time, or whether this interface could be grown. Other faces, endings or oxygen contents can give very different values."], "substrate": {"formula": "Ga2AsP", "space_group": "P-4m2", "lattice_lengths_A": [3.912, 3.912, 5.561], "face": "(100)", "cells_in_the_ending": 1, "outer_planes_before_relaxing": "GaP, GaAs at 2.0 Å", "on_the_relaxed_bare_face": "each element's outermost atom lies at a depth of 0.0 Å for P, 0.5 Å for Ga and 2.1 Å for As", "hse06_gap_eV": 1.76, "r2scan_rvv10_gap_without_spin_orbit_coupling_eV": 1.45, "spin_orbit_coupling_included": true, "bare_ionisation_energy_eV": 5.4, "bare_electron_affinity_eV": 3.64}, "film": {"formula": "ThOTe", "space_group": "P4/nmm", "lattice_lengths_A": [4.131, 4.131, 7.666], "face": "(001)", "cells_in_the_ending": 1, "outer_planes_before_relaxing": "Te, Th at 1.5 Å, O₂ at 2.8 Å", "on_the_relaxed_bare_face": "each element's outermost atom lies at a depth of 0.0 Å for Te, 1.6 Å for Th and 2.9 Å for O", "note": "The lattice lengths are the unstrained crystal's, and the bare levels the strained film's.", "hse06_gap_eV": 0.54, "r2scan_rvv10_gap_without_spin_orbit_coupling_eV": 0.61, "spin_orbit_coupling_included": true, "bare_ionisation_energy_eV": 5.33, "bare_electron_affinity_eV": 4.79}, "fit": "4 cells of ThOTe(001) on 3 of Ga₂AsP(100), with [110] along [001], in 65.3 Å² and 144 atoms; the film is strained by +0.5% and −4.8% in the plane and +4.9% along its normal", "values": {"valence_offset_eV": -0.03, "conduction_offset_eV": -1.24, "work_of_separation_J_per_m2": 0.23, "shortest_distance_across_A": 3.56, "interface_dipole_eV": -0.09, "alignment": "between types I and II, as the two valence edges are nearly level"}, "standard_errors": {"work_of_separation_J_per_m2": 0.01, "valence_offset_eV": 0.06, "conduction_offset_eV": 0.06, "interface_dipole_eV": 0.06, "shortest_distance_across_A": 0.06}, "definitions": {"valence_offset_eV": "The film's valence edge less the substrate's.", "conduction_offset_eV": "The film's conduction edge less the substrate's.", "work_of_separation_J_per_m2": "The energy to part the interface into two relaxed slabs, with the film still strained.", "shortest_distance_across_A": "The shortest distance between an atom of the substrate and one of the film.", "interface_dipole_eV": "How far joining raises the film's levels against the substrate's, from where a common vacuum level puts them.", "standard_errors": "Rough allowances for tied endings, a field in a slab, charge in r²SCAN's bands or a semimetal's gap on the k-mesh. They aren't statistical, and leave out the method's own error."}, "search": ["the learned potential PET-MAD, with D3's dispersion, relaxed 32 placings of 2 pairs of endings, and has a work of separation of 0.21 J/m² for this one", "Ga₂AsP ends, before relaxing and in one cell of its face, in GaP, GaAs at 2.0 Å", "ThOTe ends, before relaxing and in one cell of its face, in Te, Th at 1.5 Å, O₂ at 2.8 Å", "Ga₂AsP's indices are on its ordered cell's axes, and its (100) is the (110) face of its parent zincblende"], "other_endings": ["in the same DFT with Ga₂AsP ending in GaAs, GaP at 2.0 Å, which ranks 0.01 J/m² behind: valence offset +0.09 eV, conduction offset −1.13 eV, dipole +0.03 eV and work of separation 0.21 J/m², with a bare ionisation energy of 5.39 eV for Ga₂AsP and Te–As nearest across (its joined cell's furthest atom, of Ga, moved 0.63 Å)", "another pair of endings ties with the first, in this ranking or in the potential's alone, so its values could have come first"], "bonding": "shortest distance across 3.56 Å (Te–P, the film's atom first); contacts within 1.17 times their covalent radii and 0.7 Å of both atoms' shortest: none", "structure": {"cell_A": [[0.0, 5.561, 0.0], [-11.737, 0.0, 0.0], [0.0, 0.0, 60.48]], "symbols": "Ga As Ga P Ga As Ga P Ga As Ga P Ga As Ga P Ga As Ga P Ga As Ga P Ga As Ga P Ga As Ga P Ga As Ga P Ga As Ga P Ga As Ga P Ga As Ga P Ga As Ga P Ga As Ga P Ga As Ga P Ga As Ga P Ga As Ga P Ga As Ga P Te Th O O Th Te Te Th O O Th Te Te Th O O Th Te Te Th O O Th Te Te Th O O Th Te Te Th O O Th Te Te Th O O Th Te Te Th O O Th Te Te Th O O Th Te Te Th O O Th Te Te Th O O Th Te Te Th O O Th Te", "substrate_atoms": 72, "positions_from_the_learned_potential_A": [[-5.87, 4.55, 7.51], [-7.82, 0.17, 6.77], [-7.82, 1.43, 8.89], [-5.86, 2.78, 9.04], [-5.86, 4.15, 10.99], [-7.82, 0.04, 10.93], [-7.82, 1.44, 12.92], [-5.87, 2.78, 12.92], [-5.87, 4.12, 14.87], [-7.82, 0.0, 14.87], [-7.82, 1.44, 16.83], [-5.87, 2.78, 16.83], [-5.87, 4.12, 18.79], [-7.82, 0.0, 18.79], [-7.82, 1.44, 20.74], [-5.87, 2.78, 20.74], [-5.87, 4.12, 22.7], [-7.82, 0.0, 22.7], [-7.83, 1.43, 24.66], [-5.87, 2.78, 24.64], [-5.87, 4.09, 26.63], [-7.82, 5.53, 26.63], [-7.82, 1.72, 28.27], [-5.88, 2.93, 28.69], [-1.96, 4.55, 7.51], [-3.91, 0.17, 6.77], [-3.91, 1.43, 8.89], [-1.95, 2.78, 9.04], [-1.95, 4.15, 10.99], [-3.91, 0.04, 10.93], [-3.91, 1.44, 12.92], [-1.96, 2.78, 12.92], [-1.96, 4.12, 14.87], [-3.91, 0.0, 14.87], [-3.91, 1.44, 16.83], [-1.96, 2.78, 16.83], [-1.96, 4.12, 18.79], [-3.91, 0.0, 18.79], [-3.91, 1.44, 20.74], [-1.96, 2.78, 20.74], [-1.96, 4.12, 22.7], [-3.91, 0.0, 22.7], [-3.91, 1.44, 24.65], [-1.96, 2.79, 24.66], [-1.96, 4.12, 26.65], [-3.92, 5.55, 26.63], [-3.91, 1.8, 28.21], [-1.96, 2.97, 28.73], [-9.78, 4.55, 7.51], [-11.74, 0.17, 6.77], [-11.73, 1.43, 8.89], [-9.78, 2.78, 9.04], [-9.78, 4.15, 10.99], [-11.73, 0.04, 10.93], [0.0, 1.44, 12.92], [-9.78, 2.78, 12.92], [-9.78, 4.12, 14.87], [0.0, 0.0, 14.87], [0.0, 1.44, 16.83], [-9.78, 2.78, 16.83], [-9.78, 4.12, 18.79], [0.0, 0.0, 18.79], [0.0, 1.44, 20.74], [-9.78, 2.78, 20.74], [-9.78, 4.12, 22.7], [0.0, 0.0, 22.7], [-0.0, 1.43, 24.65], [-9.78, 2.78, 24.64], [-9.78, 4.09, 26.63], [-11.74, 5.54, 26.63], [-0.02, 1.79, 28.21], [-9.78, 2.91, 28.67], [-1.81, 3.91, 53.71], [-10.61, 3.91, 52.11], [-0.34, 2.52, 50.82], [-0.34, 5.3, 50.82], [-1.81, 3.91, 49.52], [-10.61, 3.91, 47.96], [-1.81, 3.91, 45.66], [-10.61, 3.92, 44.1], [-0.34, 2.52, 42.79], [-0.34, 5.3, 42.79], [-1.81, 3.91, 41.48], [-10.61, 3.91, 39.92], [-1.81, 3.91, 37.62], [-10.61, 3.91, 36.05], [-0.35, 2.52, 34.78], [-0.35, 5.31, 34.79], [-1.81, 3.91, 33.48], [-10.64, 3.93, 31.92], [-7.68, 3.91, 53.71], [-4.75, 3.91, 52.11], [-6.21, 2.52, 50.82], [-6.21, 5.3, 50.82], [-7.68, 3.91, 49.52], [-4.74, 3.91, 47.96], [-7.68, 3.91, 45.66], [-4.74, 3.92, 44.1], [-6.21, 2.52, 42.79], [-6.21, 5.3, 42.79], [-7.68, 3.91, 41.48], [-4.74, 3.91, 39.92], [-7.68, 3.91, 37.62], [-4.75, 3.91, 36.05], [-6.23, 2.52, 34.74], [-6.23, 5.31, 34.75], [-7.68, 3.92, 33.46], [-4.72, 3.93, 31.9], [-4.74, 1.13, 53.71], [-1.81, 1.13, 52.11], [-3.28, 5.3, 50.82], [-3.28, 2.52, 50.82], [-4.75, 1.13, 49.52], [-1.81, 1.13, 47.96], [-4.74, 1.13, 45.66], [-1.81, 1.13, 44.1], [-3.28, 5.3, 42.79], [-3.28, 2.52, 42.79], [-4.74, 1.13, 41.48], [-1.81, 1.13, 39.92], [-4.74, 1.13, 37.62], [-1.81, 1.13, 36.08], [-3.27, 5.31, 34.78], [-3.28, 2.52, 34.77], [-4.74, 1.13, 33.48], [-1.8, 1.11, 31.86], [-10.61, 1.13, 53.71], [-7.68, 1.13, 52.11], [-9.14, 5.3, 50.82], [-9.14, 2.52, 50.82], [-10.62, 1.13, 49.52], [-7.68, 1.13, 47.96], [-10.61, 1.13, 45.66], [-7.68, 1.13, 44.1], [-9.14, 5.3, 42.79], [-9.14, 2.52, 42.79], [-10.61, 1.13, 41.48], [-7.68, 1.13, 39.92], [-10.61, 1.13, 37.62], [-7.68, 1.13, 36.08], [-9.12, 5.31, 34.76], [-9.13, 2.52, 34.75], [-10.62, 1.13, 33.48], [-7.69, 1.12, 31.75]], "relaxed_positions_A": [[-5.87, 4.55, 7.51], [-7.82, 0.17, 6.77], [-7.82, 1.43, 8.89], [-5.86, 2.78, 9.04], [-5.86, 4.15, 10.99], [-7.82, 0.04, 10.93], [-7.82, 1.44, 12.92], [-5.87, 2.78, 12.92], [-5.87, 4.12, 14.87], [-7.82, 0.0, 14.87], [-7.82, 1.44, 16.83], [-5.87, 2.78, 16.83], [-5.87, 4.12, 18.79], [-7.82, 0.0, 18.79], [-7.82, 1.44, 20.74], [-5.87, 2.78, 20.74], [-5.87, 4.12, 22.7], [-7.82, 0.0, 22.7], [-7.82, 1.44, 24.66], [-5.87, 2.79, 24.65], [-5.86, 4.1, 26.63], [-7.82, 5.52, 26.62], [-7.82, 1.75, 28.21], [-5.88, 2.94, 28.69], [-1.96, 4.55, 7.51], [-3.91, 0.17, 6.77], [-3.91, 1.43, 8.89], [-1.95, 2.78, 9.04], [-1.95, 4.15, 10.99], [-3.91, 0.04, 10.93], [-3.91, 1.44, 12.92], [-1.96, 2.78, 12.92], [-1.96, 4.12, 14.87], [-3.91, 0.0, 14.87], [-3.91, 1.44, 16.83], [-1.96, 2.78, 16.83], [-1.96, 4.12, 18.79], [-3.91, 0.0, 18.79], [-3.91, 1.44, 20.74], [-1.96, 2.78, 20.74], [-1.96, 4.12, 22.7], [-3.91, 0.0, 22.7], [-3.91, 1.44, 24.65], [-1.96, 2.8, 24.66], [-1.96, 4.12, 26.64], [-3.91, 5.56, 26.63], [-3.9, 1.82, 28.2], [-1.95, 2.98, 28.72], [-9.78, 4.55, 7.51], [-11.74, 0.17, 6.77], [-11.73, 1.43, 8.89], [-9.78, 2.78, 9.04], [-9.78, 4.15, 10.99], [-11.73, 0.04, 10.93], [0.0, 1.44, 12.92], [-9.78, 2.78, 12.92], [-9.78, 4.12, 14.87], [0.0, 0.0, 14.87], [0.0, 1.44, 16.83], [-9.78, 2.78, 16.83], [-9.78, 4.12, 18.79], [0.0, 0.0, 18.79], [0.0, 1.44, 20.74], [-9.78, 2.78, 20.74], [-9.78, 4.12, 22.7], [0.0, 0.0, 22.7], [-0.0, 1.44, 24.65], [-9.78, 2.79, 24.65], [-9.78, 4.1, 26.63], [-11.73, 5.55, 26.62], [-0.01, 1.81, 28.19], [-9.77, 2.93, 28.68], [-1.81, 3.92, 53.84], [-10.61, 3.92, 52.24], [-0.34, 2.53, 50.95], [-0.34, 5.31, 50.95], [-1.81, 3.92, 49.65], [-10.61, 3.92, 48.09], [-1.81, 3.92, 45.79], [-10.61, 3.92, 44.23], [-0.34, 2.53, 42.92], [-0.34, 5.31, 42.92], [-1.81, 3.92, 41.61], [-10.61, 3.92, 40.05], [-1.81, 3.92, 37.75], [-10.61, 3.92, 36.18], [-0.34, 2.52, 34.89], [-0.34, 5.31, 34.9], [-1.81, 3.91, 33.58], [-10.64, 3.93, 31.98], [-7.68, 3.92, 53.84], [-4.75, 3.92, 52.24], [-6.21, 2.53, 50.95], [-6.21, 5.31, 50.95], [-7.68, 3.92, 49.65], [-4.74, 3.92, 48.09], [-7.68, 3.92, 45.79], [-4.74, 3.92, 44.23], [-6.21, 2.53, 42.92], [-6.21, 5.31, 42.92], [-7.68, 3.92, 41.61], [-4.74, 3.92, 40.05], [-7.68, 3.92, 37.75], [-4.74, 3.92, 36.18], [-6.22, 2.52, 34.86], [-6.22, 5.31, 34.87], [-7.68, 3.92, 33.56], [-4.72, 3.93, 31.96], [-4.74, 1.14, 53.84], [-1.81, 1.14, 52.24], [-3.28, 5.31, 50.95], [-3.28, 2.53, 50.95], [-4.75, 1.14, 49.65], [-1.81, 1.14, 48.09], [-4.74, 1.14, 45.79], [-1.81, 1.14, 44.23], [-3.28, 5.31, 42.92], [-3.28, 2.53, 42.92], [-4.74, 1.13, 41.61], [-1.81, 1.14, 40.05], [-4.74, 1.14, 37.75], [-1.81, 1.14, 36.2], [-3.28, 5.31, 34.89], [-3.28, 2.52, 34.88], [-4.74, 1.14, 33.57], [-1.8, 1.12, 31.94], [-10.61, 1.14, 53.84], [-7.68, 1.14, 52.24], [-9.14, 5.31, 50.95], [-9.14, 2.53, 50.95], [-10.62, 1.14, 49.65], [-7.68, 1.14, 48.09], [-10.61, 1.14, 45.79], [-7.68, 1.14, 44.23], [-9.14, 5.31, 42.92], [-9.14, 2.53, 42.92], [-10.61, 1.13, 41.61], [-7.68, 1.14, 40.05], [-10.61, 1.14, 37.75], [-7.68, 1.14, 36.19], [-9.13, 5.31, 34.87], [-9.13, 2.52, 34.87], [-10.62, 1.14, 33.58], [-7.68, 1.13, 31.88]], "largest_force_eV_per_A": 0.045}, "notes_on_the_results": {"warnings": ["In the slab of ThOTe, the elements' potentials have shifted from the bulk's by amounts that differ by 0.25 eV, and their mean places its edges."]}, "run_times": ["structure search with the learned potential PET-MAD and D3 (144 atoms): 366 s on 16 vCPUs (AMD EPYC).", "r²SCAN+rVV10 potentials and edges of a bulk crystal in our DFT code, 2 runs (4 to 6 atoms): 5 to 7 s each on 16 vCPUs (AMD EPYC, Intel Xeon).", "HSE06 band edges of a bulk crystal in our DFT code, 2 runs (4 to 6 atoms): 6 to 14 s each on 16 vCPUs (AMD EPYC).", "r²SCAN+rVV10 relaxation of a slab in our DFT code, 5 runs (72 to 144 atoms): 47 to 1,159 s each on 16 vCPUs (AMD EPYC, Intel Xeon).", "r²SCAN+rVV10 single point of a slab in our DFT code, 5 runs (72 to 144 atoms): 48 to 316 s each on 16 vCPUs (AMD EPYC, Intel Xeon)."]}